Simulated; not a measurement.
{"series": "Adsorption of SiH2I2 on β-Si₃N₄(0001)", "what_changes": "how the surface is ended", "about": "These values are gathered from the members' own records, and the series may have further members that aren't given here. A pair of members is compared in the methods that have both. The methods disagree on it if two put it in opposite orders, each by more than any stated margin, and it's otherwise too close to tell if one is within that margin. Signs are counted likewise. A percentage is null where the mean size is within the margin. Agreement between methods doesn't show that they're right.", "quantities": [{"quantity": "adsorption energy, in eV", "methods_and_checks": ["Plane-wave PAW DFT, with one adsorbate in a periodic slab's cell. A learned potential proposed the poses, r²SCAN+rVV10 relaxed the best, and the other functionals took its lowest structure, which they relaxed again on metals and left as it was elsewhere, so another form may be lower in them. Each value is for the lowest structure found in which the adsorbate stays whole, counted from the clean slab and the free adsorbate, and is negative for binding. A member that reacted in every start, or in effect in its lowest structure, is missing. Reactions weren't searched for and no barrier was calculated, so a member with no remark on a lower product may be only metastable too. Members can also differ in their cell, as each one's coverage shows, and unlike surfaces in their slab's thickness and in how fully they're ended."], "members": [{"member": "bare β-Si₃N₄(0001)", "note": "0.7 per nm²; I bonded to the surface's Si at 2.69 Å; counted from a metastable form of the clean slab; the search also met a lower product of a reaction, at -3.84 eV in r²SCAN+rVV10; its class is unchecked against measurements", "r²SCAN+rVV10": -1.47, "rev-vdW-DF2": -1.39, "RPBE-D3": -1.33, "HSE06-D3": -1.84, "ωB97M-V": -1.47}, {"member": "β-Si₃N₄(0001) with 6.0 F and 6.0 NH per nm²", "note": "0.7 per nm²; no bond to the surface; its class is unchecked against measurements", "r²SCAN+rVV10": -0.48, "rev-vdW-DF2": -0.39, "RPBE-D3": -0.44, "HSE06-D3": -0.62, "ωB97M-V": -0.55}, {"member": "β-Si₃N₄(0001) with 6.0 NH₂ and 6.0 NH per nm²", "note": "0.7 per nm²; Si bonded to the surface's N at 1.97 Å, hydrogen-bonded; its class is unchecked against measurements", "r²SCAN+rVV10": -0.68, "rev-vdW-DF2": -0.55, "RPBE-D3": -0.65, "HSE06-D3": -0.89, "ωB97M-V": -0.71}, {"member": "β-Si₃N₄(0001) with 6.0 OH and 6.0 NH per nm²", "note": "0.7 per nm²; no bond to the surface; counted from a metastable form of the clean slab; its class is unchecked against measurements", "r²SCAN+rVV10": -0.51, "rev-vdW-DF2": -0.41, "RPBE-D3": -0.47, "HSE06-D3": -0.66, "ωB97M-V": -0.6}], "agreement": {"margin": 0.05, "all methods": {"on_each_member's_sign": {"agree": 4, "disagree": 0}, "on_each_pair's_order": {"agree": 5, "disagree": 0, "too_close_to_tell": 1}}, "rev-vdW-DF2 against r²SCAN+rVV10": {"on_each_member's_sign": {"agree": 4, "disagree": 0}, "on_each_pair's_order": {"agree": 5, "disagree": 0, "too_close_to_tell": 1}, "mean_difference": 0.1, "mean_absolute_difference_as_percent_of_the_mean_size": 12.7, "mean_absolute_difference_in_changes_between_members_as_percent_of_their_mean_size": 5.1}, "RPBE-D3 against r²SCAN+rVV10": {"on_each_member's_sign": {"agree": 4, "disagree": 0}, "on_each_pair's_order": {"agree": 5, "disagree": 0, "too_close_to_tell": 1}, "mean_difference": 0.0625, "mean_absolute_difference_as_percent_of_the_mean_size": 8.0, "mean_absolute_difference_in_changes_between_members_as_percent_of_their_mean_size": 10.5}, "HSE06-D3 against r²SCAN+rVV10": {"on_each_member's_sign": {"agree": 4, "disagree": 0}, "on_each_pair's_order": {"agree": 5, "disagree": 0, "too_close_to_tell": 1}, "mean_difference": -0.218, "mean_absolute_difference_as_percent_of_the_mean_size": 27.7, "mean_absolute_difference_in_changes_between_members_as_percent_of_their_mean_size": 23.9}, "ωB97M-V against r²SCAN+rVV10": {"on_each_member's_sign": {"agree": 4, "disagree": 0}, "on_each_pair's_order": {"agree": 5, "disagree": 0, "too_close_to_tell": 1}, "mean_difference": -0.0475, "mean_absolute_difference_as_percent_of_the_mean_size": 6.1, "mean_absolute_difference_in_changes_between_members_as_percent_of_their_mean_size": 9.9}}}]}